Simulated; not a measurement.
{"series": "Wet etching by HF₂⁻, with 3 further water molecules: Si(SiH₃)(OH)R–H", "what_changes": "the group R on the centre", "about": "These values are gathered from the members' own records, and the series may have further members that aren't given here. A pair of members is compared in the methods that have both. The methods disagree on it if two put it in opposite orders, each by more than any stated margin, and it's otherwise too close to tell if one is within that margin. Signs are counted likewise. A percentage is null where the mean size is within the margin. Agreement between methods doesn't show that they're right.", "quantities": [{"quantity": "the free-energy barrier at 25 °C, in kJ/mol, as the largest rise from the separate reactants, their complex or an intermediate", "methods_and_checks": ["Each cluster is a free molecule, whose name gives the bond that breaks after a dash, or as atoms 1 and 2 of its SMILES, and one step's rate isn't a film's etch rate. The functionals' values are def2-TZVPD single points by PySCF 2.15.1, in SMD water unless another continuum is named, on B3LYP-D4's structures, which a learned potential proposed, and with B3LYP-D4's vibrations. Any CCSD(T) is Psi4 1.11's DLPNO, with MP2's correction to the basis limit and ωB97M-V's solvation. The separate reactants are the cluster alone, and the etchant with its waters, each at 1 mol/L but for water, which is pure. Every method's barrier is along the path whose top is the lowest found by ωB97M-V, though it may start from a minimum beside that path, and every method's highest free energy is on that same path, which needn't be the lowest by the other methods. These calculations missed their check against measurements. ωB97M-V's barriers are 13 kJ/mol (17%) off on average for molecules in water, and order 49 of 53 clearly different pairs rightly, but its differences are about as far off as the measured ones are large. Against films' etch rates it's 27 kJ/mol (30%) off for Si, Ge and their compounds, and 44 (54%) too low for metals' oxides. It orders only 24 of 35 clear pairs of films rightly, and wrongly makes nitride faster than silica in dilute HF, and Ge slower than Si in H₂O₂."]}, {"quantity": "the path's highest free energy above the separate reactants at 25 °C, in kJ/mol", "methods_and_checks": ["Each cluster is a free molecule, whose name gives the bond that breaks after a dash, or as atoms 1 and 2 of its SMILES, and one step's rate isn't a film's etch rate. The functionals' values are def2-TZVPD single points by PySCF 2.15.1, in SMD water unless another continuum is named, on B3LYP-D4's structures, which a learned potential proposed, and with B3LYP-D4's vibrations. Any CCSD(T) is Psi4 1.11's DLPNO, with MP2's correction to the basis limit and ωB97M-V's solvation. The separate reactants are the cluster alone, and the etchant with its waters, each at 1 mol/L but for water, which is pure. Every method's barrier is along the path whose top is the lowest found by ωB97M-V, though it may start from a minimum beside that path, and every method's highest free energy is on that same path, which needn't be the lowest by the other methods. These calculations missed their check against measurements. ωB97M-V's barriers are 13 kJ/mol (17%) off on average for molecules in water, and order 49 of 53 clearly different pairs rightly, but its differences are about as far off as the measured ones are large. Against films' etch rates it's 27 kJ/mol (30%) off for Si, Ge and their compounds, and 44 (54%) too low for metals' oxides. It orders only 24 of 35 clear pairs of films rightly, and wrongly makes nitride faster than silica in dilute HF, and Ge slower than Si in H₂O₂."], "members": [{"member": "Si(SiH₃)₂(OH)–H", "ωB97M-V": 60.5, "PBE0-D3(BJ)": 64.4, "r²SCAN-D4": 53.8, "LC-ωPBE-D3(BJ)": 69.5, "CCSD(T)": 71.0, "ωB97M-V in C-PCM": 58.6}, {"member": "Si(GeH₃)(SiH₃)(OH)–H", "ωB97M-V": 61.7, "PBE0-D3(BJ)": 59.4, "r²SCAN-D4": 49.2, "LC-ωPBE-D3(BJ)": 70.8, "ωB97M-V in C-PCM": 54.0}, {"member": "Si(SiH₃)(SnH₃)(OH)–H", "ωB97M-V": 65.5, "PBE0-D3(BJ)": 69.2, "r²SCAN-D4": 57.7, "LC-ωPBE-D3(BJ)": 76.2, "ωB97M-V in C-PCM": 62.9}, {"member": "Si(SiH₃)(CH₃)(OH)–H", "ωB97M-V": 69.8, "PBE0-D3(BJ)": 69.8, "r²SCAN-D4": 63.3, "LC-ωPBE-D3(BJ)": 79.1, "CCSD(T)": 78.6, "ωB97M-V in C-PCM": 69.1}, {"member": "Si(SiH₃)(NH₂)(OH)–H", "ωB97M-V": 58.0, "PBE0-D3(BJ)": 62.9, "r²SCAN-D4": 51.9, "LC-ωPBE-D3(BJ)": 63.5, "CCSD(T)": 70.1, "ωB97M-V in C-PCM": 53.7}, {"member": "Si(OSiH₃)(SiH₃)(OH)–H", "ωB97M-V": 52.7, "PBE0-D3(BJ)": 55.2, "r²SCAN-D4": 45.1, "LC-ωPBE-D3(BJ)": 62.8, "CCSD(T)": 62.8, "ωB97M-V in C-PCM": 49.1}, {"member": "Si(BH₃⁻)(SiH₃)(OH)–H", "ωB97M-V": 105.7, "PBE0-D3(BJ)": 106.6, "r²SCAN-D4": 93.5, "LC-ωPBE-D3(BJ)": 112.4, "CCSD(T)": 120.7, "ωB97M-V in C-PCM": 109.3}, {"member": "Si(SiH₃)(PH₂)(OH)–H", "ωB97M-V": 66.9, "PBE0-D3(BJ)": 62.8, "r²SCAN-D4": 56.1, "LC-ωPBE-D3(BJ)": 74.9, "CCSD(T)": 76.8, "ωB97M-V in C-PCM": 59.2}, {"member": "Si(AsH₂)(SiH₃)(OH)–H", "ωB97M-V": 66.9, "PBE0-D3(BJ)": 61.0, "r²SCAN-D4": 50.4, "LC-ωPBE-D3(BJ)": 74.4, "ωB97M-V in C-PCM": 60.5}], "agreement": {"margin": 4.0, "all methods": {"on_each_member's_sign": {"agree": 9, "disagree": 0}, "on_each_pair's_order": {"agree": 18, "disagree": 0, "too_close_to_tell": 18}}, "PBE0-D3(BJ) against ωB97M-V": {"on_each_member's_sign": {"agree": 9, "disagree": 0}, "on_each_pair's_order": {"agree": 20, "disagree": 0, "too_close_to_tell": 16}, "mean_difference": 0.4, "mean_absolute_difference_as_percent_of_the_mean_size": 4.6, "mean_absolute_difference_in_changes_between_members_as_percent_of_their_mean_size": 30.8}, "r²SCAN-D4 against ωB97M-V": {"on_each_member's_sign": {"agree": 9, "disagree": 0}, "on_each_pair's_order": {"agree": 22, "disagree": 0, "too_close_to_tell": 14}, "mean_difference": -9.63, "mean_absolute_difference_as_percent_of_the_mean_size": 14.3, "mean_absolute_difference_in_changes_between_members_as_percent_of_their_mean_size": 27.8}, "LC-ωPBE-D3(BJ) against ωB97M-V": {"on_each_member's_sign": {"agree": 9, "disagree": 0}, "on_each_pair's_order": {"agree": 24, "disagree": 0, "too_close_to_tell": 12}, "mean_difference": 8.43, "mean_absolute_difference_as_percent_of_the_mean_size": 12.5, "mean_absolute_difference_in_changes_between_members_as_percent_of_their_mean_size": 13.5}, "ωB97M-V in C-PCM against ωB97M-V": {"on_each_member's_sign": {"agree": 9, "disagree": 0}, "on_each_pair's_order": {"agree": 25, "disagree": 0, "too_close_to_tell": 11}, "mean_difference": -3.48, "mean_absolute_difference_as_percent_of_the_mean_size": 6.3, "mean_absolute_difference_in_changes_between_members_as_percent_of_their_mean_size": 29.0}, "CCSD(T) against ωB97M-V": {"on_each_member's_sign": {"agree": 6, "disagree": 0}, "on_each_pair's_order": {"agree": 13, "disagree": 0, "too_close_to_tell": 2}, "mean_difference": 11.1, "mean_absolute_difference_as_percent_of_the_mean_size": 16.1, "mean_absolute_difference_in_changes_between_members_as_percent_of_their_mean_size": 12.4}}}]}